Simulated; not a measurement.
{"subject": "Diffusion of P in place of Si, with one Si vacancy, along the coincidence interface of tetragonal WSi2(110) with Ti-terminated TiN(111)", "series": ["Vacancies, alone or with a guest, diffusing along the coincidence interface of tetragonal WSi2(110) with Ti-terminated TiN(111), in which the moving element changes", "Diffusion of P in place of Si, with one Si vacancy, along interfaces of WSi2 (C11b), in which the liner or cap changes"], "method": "Plane-wave PAW r²SCAN in our DFT code, at a cutoff of 510 eV, with no spin–orbit coupling, zero-point energy, tunnelling or entropy. The periodic cell has 135 sites and one defect, 9.0 Å from its images. Its size is fixed, as are the atoms at its second interface, 13.6 Å away through the WSi2 and 9.6 Å on the other side. The perfect crystal's cell has 81 sites, and meshes that are about as dense. The perfect crystal's lowest form was also relaxed in r²SCAN in a cell of 432 sites. That changes its lowest energy by -0.36 eV in r²SCAN, -0.30 eV in PBEsol and -0.30 eV in RPBE, and the segregation energies count from there. The perfect crystal's barriers are still the smaller cell's. A learned potential proposed the defect's forms and the hops between them, some of several atoms at once, from 4.5 Å into the WSi2, where heights are negative, to 1.0 Å beyond the interface. The guest wasn't tried on the sites of the TiN or inside that, where it may lie lower. An optimiser of ours then relaxed on r²SCAN's forces the forms that might be lowest, and the forms and saddles of the lowest routes, aiming at 0.03 eV/Å, on 6 k-points and with a Gaussian smearing of 0.25 eV. Those runs had no spin. It passed by those of the host's hops that the potential, corrected by the case's DFT results, put about 0.3 eV or more under their route's top. Hops in which atoms pass from site to site in a ring round the cell, or that take an antisite about half its width from the rest of the defect, were left out. Each relaxed hop was traced from end to end, in steps that move no atom by more than about 1 Å, so a short one may have no points but its ends and its top. No frequencies were calculated. Each energy is a single point on 35 k-points, with a search for lower electronic states, extrapolated from a smearing of 0.15 eV. There the program solves a few k-points and interpolates to the rest, and the search's trials take a coarser mesh. The other methods are such single points on r²SCAN's deciding structures, on 35 k-points, scaled to their own volume of WSi2: PBEsol (480 eV, lengths × 0.9988) and RPBE (480 eV, lengths × 1.011). Lengths, charges and moments are r²SCAN's. A route is a chain of hops that carries P on without end, at least partly along the named direction, and its migration barrier is its highest point over that defect's lowest form. A guest and its vacancy or extra atom travel together, within about half the cell's width, so routes on which they part are left out. Of the host's atoms only Si was sent from site to site, so forms and routes with antisites weren't sought, though any that turned up count. They could raise or lower the barrier. Each migration barrier counts from the lowest state in its own cell, so where the interface binds the mover it can have a higher one than the crystal and still carry more.", "known_errors": "In random cases without a gap, a second search, twice as hard and on another potential, changed the easiest direction's value by 0.03 eV on average (2% of the mean value), and by over 0.1 eV in 4 of 32, and the other direction's by 0.02 eV on average (1% of the mean value), and by over 0.1 eV in 3 of 32. In tests, mostly of metals' grain boundaries, a new search in a cell of about twice the area changed the easiest direction's value by 0.15 eV on average (8% of the mean value), and by over 0.1 eV in 7 of 12, and the other direction's by 0.13 eV on average (6% of the mean value), and by over 0.1 eV in 3 of 11. One ordered boundary or interface at 0 K isn't a real one, which is more disordered and has many routes. In MoSi2 and WSi2 a defect's energy can converge slowly with the cell's size. So a weak binding's sign may differ at a lower coverage. ", "lab_check": "This sort missed its lab check, of activation energies along wires' interfaces. Differences between liners or caps were off by 0.39 eV, or 128% of their measured size. Real liners and caps are often amorphous, and ours are crystals.", "clean_interface": {"method": "r²SCAN", "surface_cells_of_wire_and_partner": [4, 9], "angle_between_their_shortest_lattice_vectors_deg": 0.2, "wire_strain_percent": 0, "partner_principal_strains_percent": [1.2, 0.4], "wire_thickness_A": 13.6, "partner_thickness_A": 9.6, "wire_atoms_in_a_full_layer": 12, "wire_atoms_added_at_the_interface": 0, "wires_outer_layers": [{"atoms": 12, "spacing_from_the_partners_first_layer_A": 2.34}], "pairs_across_the_interface": {"Si-N": {"shortest_A": 3.49}, "Si-Ti": {"shortest_A": 2.46, "within_3.25_A": {"pairs_per_nm2": 19.7, "mean_A": 2.66}}, "W-N": {"shortest_A": 3.62}, "W-Ti": {"shortest_A": 2.55, "within_3.86_A": {"pairs_per_nm2": 26.8, "mean_A": 3.32}}}, "work_of_separation_J_m2": 4.49, "work_of_parting_one_layer_within_the_wire_J_m2": 4.3, "found_by": "learned potentials' searches over translations and the number of the wire's formula units, with the lowest forms relaxed in r²SCAN. The orientation and termination were chosen, and the interface was kept sharp."}, "in_the_perfect_crystal": [{"defect": "P in place of Si, with one Si vacancy", "searched": {"PET-MAD": {"starts": 42, "forms": 12, "paths": 34}, "r²SCAN": {"forms": 10, "paths": 2, "further_tops_looked_at": 5}}, "forms": [{"form": "A", "P": {"neighbours_A": {"W": [2.52, 2.52, 2.52, 2.52, 2.82], "Si": [2.76, 2.76, 2.76, 2.76, 3.23, 3.23, 3.23, 3.23]}, "next_atom_beyond_those_A": 3.93, "Voronoi_volume_A3": 15.2, "from_the_nearest_Si_site_A": 0.23, "Bader_charge_e": -0.8}, "emptiest_Si_site_before_it_was_emptied": {"neighbours_A": {"Si": [2.58, 2.63, 2.63, 2.63, 2.63, 3.21, 3.21, 3.21, 3.21], "W": [2.61, 2.61, 2.61, 2.61, 2.61]}, "next_atom_beyond_those_A": 4.12, "Voronoi_volume_A3": 13.4}, "nearest_atom_to_that_site_now_A": 2.34, "P_to_that_A": 2.34, "over_the_lowest_form_eV": {"r²SCAN": 0.0}}, {"form": "B", "P": {"neighbours_A": {"W": [2.49, 2.6, 2.6, 2.6, 2.71], "Si": [2.61, 2.61, 2.64, 2.76]}, "next_atom_beyond_those_A": 3.05, "Voronoi_volume_A3": 14.8, "from_the_nearest_Si_site_A": 0.14, "Bader_charge_e": -0.74}, "emptiest_Si_site_before_it_was_emptied": {"neighbours_A": {"Si": [2.58, 2.63, 2.63, 2.63, 2.63, 3.21, 3.21, 3.21, 3.21], "W": [2.61, 2.61, 2.61, 2.61, 2.61]}, "next_atom_beyond_those_A": 4.12, "Voronoi_volume_A3": 13.4}, "nearest_atom_to_that_site_now_A": 2.43, "P_to_that_A": 2.5, "over_the_lowest_form_eV": {"r²SCAN": 0.21}}, {"form": "C", "P": {"neighbours_A": {"W": [2.54, 2.54, 2.59, 2.6, 2.63], "Si": [2.59, 2.62, 2.62, 2.7, 2.7]}, "next_atom_beyond_those_A": 3.22, "Voronoi_volume_A3": 13.6, "from_the_nearest_Si_site_A": 0.07, "Bader_charge_e": -0.82}, "emptiest_Si_site_before_it_was_emptied": {"neighbours_A": {"Si": [2.58, 2.63, 2.63, 2.63, 2.63, 3.21, 3.21, 3.21, 3.21], "W": [2.61, 2.61, 2.61, 2.61, 2.61]}, "next_atom_beyond_those_A": 4.12, "Voronoi_volume_A3": 13.4}, "nearest_atom_to_that_site_now_A": 2.43, "P_to_that_A": 3.15, "over_the_lowest_form_eV": {"r²SCAN": 0.23}}, {"form": "D", "P": {"neighbours_A": {"Si": [2.33, 2.33], "W": [2.36, 2.37]}, "next_atom_beyond_those_A": 2.81, "Voronoi_volume_A3": 16.2, "from_the_nearest_Si_site_A": 1.42, "Bader_charge_e": -0.95}, "emptiest_Si_site_before_it_was_emptied": {"neighbours_A": {"Si": [2.58, 2.63, 2.63, 2.63, 2.63, 3.21, 3.21, 3.21, 3.21], "W": [2.61, 2.61, 2.61, 2.61, 2.61]}, "next_atom_beyond_those_A": 4.12, "Voronoi_volume_A3": 13.4}, "nearest_atom_to_that_site_now_A": 1.43, "P_to_that_A": 1.43, "over_the_lowest_form_eV": {"r²SCAN": 0.83}}], "main_hops": [{"hop": 1, "between_forms": ["B", "D"], "atoms_that_move_A": [["P", 1.3]], "P_at_the_top": {"neighbours_A": {"W": [2.33, 2.37, 2.67], "Si": [2.35, 2.44, 2.9]}, "next_atom_beyond_those_A": 3.0, "Voronoi_volume_A3": 16.2, "Bader_charge_e": -0.78}, "top_over_its_two_ends_eV": {"r²SCAN": [0.65, 0.02]}, "top_over_the_lowest_form_eV": {"r²SCAN": 0.85}}, {"hop": 2, "between_forms": ["B", "C"], "atoms_that_move_A": [["Si", 2.38]], "Si_at_the_top": {"neighbours_A": {"W": [2.37, 2.38], "Si": [2.4, 2.4]}, "next_atom_beyond_those_A": 2.86, "Voronoi_volume_A3": 16.4, "Bader_charge_e": 0.09}, "top_over_its_two_ends_eV": {"r²SCAN": [0.77, 0.74]}, "top_over_the_lowest_form_eV": {"r²SCAN": 0.98}}], "lowest_route_in_any_direction": {"hops_in_a_repeat": 12, "repeat_A": 4.54, "highest_hop": 2, "migration_barrier_eV": {"r²SCAN": 0.98, "PBEsol": 0.96, "RPBE": 0.89}}}], "at_the_interface": [{"defect": "P in place of Si, with one Si vacancy", "searched": {"PET-MAD": {"starts": 178, "forms": 140, "paths": 389}, "r²SCAN": {"forms": 28, "paths": 23, "further_tops_looked_at": 46}}, "forms": [{"form": "A", "P": {"height_A": -1.34, "neighbours_A": {"Ti": [2.41], "W": [2.46, 2.46, 2.49, 2.49], "Si": [2.51, 2.68, 2.7, 2.7, 3.09, 3.09]}, "next_atom_beyond_those_A": 3.91, "Voronoi_volume_A3": 12.9, "from_the_nearest_Si_site_A": 0.03, "Bader_charge_e": -0.98}, "emptiest_Si_site_before_it_was_emptied": {"height_A": -1.39, "neighbours_A": {"Ti": [2.46], "W": [2.46, 2.59, 2.64, 2.64], "Si": [2.47, 2.56, 2.56, 2.58, 3.05, 3.05]}, "next_atom_beyond_those_A": 3.96, "Voronoi_volume_A3": 13.0}, "nearest_atom_to_that_site_now_A": 2.29, "P_to_that_A": 5.18, "over_the_lowest_form_eV": {"r²SCAN": 0.0}}, {"form": "B", "P": {"height_A": -3.46, "neighbours_A": {"W": [2.47, 2.5, 2.52, 2.52, 2.86], "Si": [2.57, 2.74, 2.74, 2.75]}, "next_atom_beyond_those_A": 3.2, "Voronoi_volume_A3": 14.7, "from_the_nearest_Si_site_A": 0.25, "Bader_charge_e": -0.81}, "emptiest_Si_site_before_it_was_emptied": {"height_A": -3.49, "neighbours_A": {"Si": [2.47, 2.56, 2.6, 2.63, 2.63], "W": [2.57, 2.6, 2.61, 2.61, 2.64]}, "next_atom_beyond_those_A": 3.18, "Voronoi_volume_A3": 13.1}, "nearest_atom_to_that_site_now_A": 2.12, "P_to_that_A": 2.32, "over_the_lowest_form_eV": {"r²SCAN": 1.35}}, {"form": "C", "P": {"height_A": -3.46, "neighbours_A": {"W": [2.47, 2.49, 2.52, 2.52, 2.87], "Si": [2.56, 2.74, 2.75, 2.75]}, "next_atom_beyond_those_A": 3.21, "Voronoi_volume_A3": 14.7, "from_the_nearest_Si_site_A": 0.25, "Bader_charge_e": -0.81}, "emptiest_Si_site_before_it_was_emptied": {"height_A": -3.48, "neighbours_A": {"Si": [2.48, 2.56, 2.61, 2.63, 2.63, 3.18, 3.18, 3.27, 3.27], "W": [2.58, 2.58, 2.61, 2.61, 2.63]}, "next_atom_beyond_those_A": 4.09, "Voronoi_volume_A3": 13.1}, "nearest_atom_to_that_site_now_A": 2.14, "P_to_that_A": 2.32, "over_the_lowest_form_eV": {"r²SCAN": 1.42}}, {"form": "D", "P": {"height_A": -1.08, "neighbours_A": {"W": [2.56, 2.56, 2.6, 2.63], "Si": [2.62, 2.72, 2.72, 2.81], "Ti": [2.64, 2.64]}, "next_atom_beyond_those_A": 3.26, "Voronoi_volume_A3": 14.1, "from_the_nearest_Si_site_A": 0.01, "Bader_charge_e": -1.03}, "emptiest_Si_site_before_it_was_emptied": {"height_A": -3.39, "neighbours_A": {"W": [2.58, 2.59, 2.61, 2.61, 2.65], "Si": [2.58, 2.62, 2.62, 2.65, 2.68, 3.24, 3.24, 3.3, 3.3]}, "next_atom_beyond_those_A": 4.08, "Voronoi_volume_A3": 13.6}, "nearest_atom_to_that_site_now_A": 2.44, "P_to_that_A": 4.59, "over_the_lowest_form_eV": {"r²SCAN": 2.08}}, {"form": "E", "P": {"height_A": -1.06, "neighbours_A": {"W": [2.55, 2.56, 2.63, 2.64], "Si": [2.61, 2.72, 2.73, 2.76], "Ti": [2.64, 2.64]}, "next_atom_beyond_those_A": 3.29, "Voronoi_volume_A3": 14.2, "from_the_nearest_Si_site_A": 0.02, "Bader_charge_e": -1.04}, "emptiest_Si_site_before_it_was_emptied": {"height_A": -3.43, "neighbours_A": {"W": [2.57, 2.6, 2.61, 2.63, 2.63], "Si": [2.6, 2.62, 2.63, 2.63, 2.69, 3.05, 3.23, 3.23, 3.25]}, "next_atom_beyond_those_A": 4.03, "Voronoi_volume_A3": 13.5}, "nearest_atom_to_that_site_now_A": 2.46, "P_to_that_A": 4.13, "over_the_lowest_form_eV": {"r²SCAN": 2.1}}], "main_hops": [{"hop": 1, "between_forms": ["B", "C"], "atoms_that_move_A": [["P", 2.07]], "P_at_the_top": {"height_A": -3.46, "neighbours_A": {"W": [2.31, 2.33, 2.35, 2.35]}, "next_atom_beyond_those_A": 3.09, "Voronoi_volume_A3": 16.2, "Bader_charge_e": -0.65}, "top_over_its_two_ends_eV": {"r²SCAN": [0.83, 0.75]}, "top_over_the_lowest_form_eV": {"r²SCAN": 2.18}}, {"hop": 2, "between_forms": ["D", "one that isn't listed"], "atoms_that_move_A": [["Si", 2.38], ["Si", 2.32]], "Si_at_the_top": {"height_A": -2.08, "neighbours_A": {"W": [2.4, 2.43], "Si": [2.47, 2.5]}, "next_atom_beyond_those_A": 2.77, "Voronoi_volume_A3": 16.9, "Bader_charge_e": 0.03}, "top_over_the_lowest_form_eV": {"r²SCAN": 2.6}}, {"hop": 3, "between_forms": ["one that isn't listed", "E"], "atoms_that_move_A": [["Si", 2.42]], "Si_at_the_top": {"height_A": -3.69, "neighbours_A": {"W": [2.37, 2.4], "Si": [2.43, 2.47, 2.5]}, "next_atom_beyond_those_A": 2.85, "Voronoi_volume_A3": 16.1, "Bader_charge_e": 0.11}, "top_over_the_lowest_form_eV": {"r²SCAN": 2.62}}, {"hop": 4, "between_forms": ["D", "E"], "atoms_that_move_A": [["Si", 2.37]], "Si_at_the_top": {"height_A": -3.06, "neighbours_A": {"W": [2.37, 2.38], "Si": [2.45, 2.45]}, "next_atom_beyond_those_A": 2.82, "Voronoi_volume_A3": 16.6, "Bader_charge_e": 0.07}, "top_over_its_two_ends_eV": {"r²SCAN": [0.63, 0.61]}, "top_over_the_lowest_form_eV": {"r²SCAN": 2.71}}], "lowest_route_along_[-111]": {"hops_in_a_repeat": 25, "repeat_A": {"[-111]": 4.46, "the normal to [-111]": 7.86}, "highest_hop": 4, "migration_barrier_eV": {"r²SCAN": 2.71, "PBEsol": 2.63, "RPBE": 2.48}}, "lowest_route_along_the_normal_to_[-111]": {"hops_in_a_repeat": 25, "repeat_A": {"[-111]": 4.46, "the normal to [-111]": 7.86}, "highest_hop": 4, "migration_barrier_eV": {"r²SCAN": 2.71, "PBEsol": 2.63, "RPBE": 2.48}}}], "result": {"in the perfect crystal": {"migration_barrier_eV": {"r²SCAN": 0.98, "PBEsol": 0.96, "RPBE": 0.89}}, "along [-111]": {"migration_barrier_eV": {"r²SCAN": 2.71, "PBEsol": 2.63, "RPBE": 2.48}}, "along the normal to [-111]": {"migration_barrier_eV": {"r²SCAN": 2.71, "PBEsol": 2.63, "RPBE": 2.48}}, "segregation_energy_eV_negative_if_bound": {"r²SCAN": -1.26, "PBEsol": -1.17, "RPBE": -1.13}, "easiest_top_over_the_lowest_state_in_the_perfect_crystal_eV": {"r²SCAN": 1.45, "PBEsol": 1.46, "RPBE": 1.34}, "easiest_direction_less_the_perfect_crystal_eV": {"r²SCAN": 1.73, "PBEsol": 1.67, "RPBE": 1.59}, "agreement": "The methods agree on the sign. In r²SCAN, PBEsol and RPBE the migration barrier is higher along the interface. They span 0.14 eV, or 8% of the largest.", "with_the_segregation_energy_counted": {"about": "That difference plus the segregation energy is the change in the activation energy of the flux that this defect carries, while it's dilute and in equilibrium with the perfect crystal. A strongly bound one soon fills its sites, and then gains less. Another defect may carry more.", "easiest_direction_less_the_perfect_crystal_eV": {"r²SCAN": 0.47, "PBEsol": 0.5, "RPBE": 0.45}, "agreement": "The methods agree on the sign. In r²SCAN, PBEsol and RPBE that flux has a higher activation energy along the interface. They span 0.05 eV, or 10% of the largest."}, "second_code": "On the same structures and the relaxations' k-points, r²SCAN gives the easiest route a migration barrier of 2.68 eV in our DFT code and 2.67 eV in VASP, 0% apart.", "log10_rates": {"about": "The common logarithm of (kT/h) exp(−E/kT), per second, with that migration barrier as E. The prefactor is assumed, and entropies and correlation are left out, so it may be off by a few powers of ten. It's for a defect that is already there.", "at_100_C": {"easiest direction": {"r²SCAN": -23.7, "PBEsol": -22.6, "RPBE": -20.6, "spread": 3.1}, "perfect crystal": {"r²SCAN": -0.3, "PBEsol": -0.1, "RPBE": 0.9, "spread": 1.2}}, "at_400_C": {"easiest direction": {"r²SCAN": -7.1, "PBEsol": -6.5, "RPBE": -5.4, "spread": 1.7}, "perfect crystal": {"r²SCAN": 5.8, "PBEsol": 6.0, "RPBE": 6.5, "spread": 0.7}}}}, "structures": {"of": "P in place of Si, with one Si vacancy, at the interface, relaxed in r²SCAN", "cell_A": [[9.0291, 0.0, 0.0], [4.4596, 7.8509, 0.0], [1.1133, 0.648, 23.2139]], "interface_at_z_A": 11.61, "symbols": "W W W W N N N N N N N N N Ti Ti Ti Ti Ti Ti Ti Ti Ti Si Si Si Si Si Si Si Si W W W W W W W W W W W W W W W W W W W W Ti Ti Ti Ti Ti Ti Ti Ti Ti N N N N N N N N N Ti Ti Ti Ti Ti Ti Ti Ti Ti N N N N N N N N N Ti Ti Ti Ti Ti Ti Ti Ti Ti Si Si Si Si Si Si Si Si Si Si Si Si Si Si Si Si Si Si Si Si Si Si Si Si Si Si Si Si Si Si Si Si Si Si Si Si Si Si P", "lowest_form_A": [[2.15, 1.26, 22.36], [6.65, 1.26, 22.34], [4.37, 5.17, 22.34], [8.89, 5.18, 22.28], [10.4, 6.06, 18.76], [7.42, 0.82, 18.83], [8.9, 3.42, 18.77], [4.37, 6.05, 18.83], [1.39, 0.82, 18.82], [2.88, 3.44, 18.83], [7.36, 6.06, 18.77], [4.41, 0.82, 18.83], [5.9, 3.44, 18.82], [8.89, 5.18, 19.73], [10.36, 7.77, 19.97], [7.42, 2.59, 19.98], [11.87, 5.18, 19.97], [13.38, 7.79, 20.06], [10.4, 2.57, 19.94], [5.91, 5.18, 19.98], [7.37, 7.78, 19.94], [4.42, 2.57, 20.03], [4.37, 2.55, 22.5], [11.16, 3.83, 22.22], [8.94, 2.5, 22.19], [6.61, 3.85, 22.22], [6.58, 6.55, 22.19], [13.4, 7.81, 22.52], [11.2, 6.52, 22.19], [8.84, 7.82, 22.22], [6.64, 6.49, 1.35], [11.14, 6.49, 1.38], [4.42, 2.58, 1.38], [8.92, 2.57, 1.35], [7.78, 4.53, 3.63], [3.26, 4.53, 3.64], [5.55, 0.61, 3.64], [1.04, 0.61, 3.65], [8.92, 2.58, 5.91], [4.41, 2.57, 5.92], [11.16, 6.5, 5.91], [6.64, 6.49, 5.91], [1.07, 0.62, 8.14], [5.56, 0.61, 8.2], [3.27, 4.54, 8.2], [7.78, 4.53, 8.17], [6.75, 6.42, 10.41], [11.02, 6.42, 10.42], [4.4, 2.57, 10.46], [8.91, 2.7, 10.41], [4.4, 2.56, 13.01], [5.86, 5.16, 12.72], [7.36, 7.82, 12.74], [7.38, 2.55, 12.72], [8.87, 5.17, 12.68], [10.38, 7.81, 12.78], [10.43, 2.55, 12.74], [11.91, 5.17, 12.78], [13.38, 7.79, 12.55], [5.92, 1.68, 13.96], [7.38, 4.3, 13.88], [8.87, 6.92, 13.88], [8.91, 1.68, 13.87], [10.4, 4.3, 13.88], [11.9, 6.93, 13.87], [2.88, 1.68, 13.96], [4.38, 4.32, 13.96], [5.85, 6.93, 13.87], [4.4, 0.78, 15.16], [5.92, 3.45, 15.16], [7.38, 6.05, 15.05], [7.42, 0.81, 15.1], [8.9, 3.44, 15.05], [10.38, 6.05, 15.07], [1.39, 0.82, 15.09], [2.85, 3.44, 15.16], [4.37, 6.06, 15.1], [10.4, 7.8, 16.36], [7.41, 2.55, 16.35], [8.88, 5.18, 16.31], [13.38, 7.8, 16.35], [10.4, 2.54, 16.35], [11.91, 5.2, 16.36], [7.34, 7.8, 16.35], [4.4, 2.56, 16.4], [5.87, 5.2, 16.35], [8.88, 6.94, 17.56], [5.9, 1.69, 17.66], [7.37, 4.3, 17.56], [11.88, 6.92, 17.6], [8.92, 1.7, 17.59], [10.42, 4.3, 17.56], [5.88, 6.92, 17.59], [2.9, 1.69, 17.64], [4.38, 4.3, 17.66], [8.88, 7.8, 1.35], [2.14, 1.25, 1.41], [13.42, 7.81, 1.41], [6.67, 1.26, 1.35], [6.66, 3.88, 1.31], [4.39, 5.18, 1.35], [11.17, 3.88, 1.35], [8.9, 5.18, 1.3], [10.03, 5.84, 3.65], [7.75, 7.14, 3.64], [5.52, 5.84, 3.64], [12.27, 7.14, 3.65], [7.8, 1.93, 3.64], [5.53, 3.22, 3.66], [3.3, 1.92, 3.66], [10.03, 3.22, 3.64], [11.19, 3.88, 5.93], [8.89, 5.18, 5.9], [6.66, 3.88, 5.91], [4.39, 5.18, 5.94], [13.41, 7.81, 5.93], [6.67, 1.26, 5.94], [8.9, 7.82, 5.93], [2.16, 1.26, 5.95], [3.28, 1.91, 8.28], [10.06, 3.22, 8.18], [7.83, 1.9, 8.24], [5.52, 3.22, 8.25], [5.51, 5.87, 8.24], [12.31, 7.17, 8.29], [10.05, 5.85, 8.13], [7.76, 7.16, 8.18], [8.9, 7.87, 10.51], [15.35, 8.94, 10.56], [6.93, 1.05, 10.54], [6.6, 3.84, 10.5], [4.34, 5.51, 10.54], [11.24, 3.86, 10.51], [8.9, 5.18, 10.26]], "top_of_the_easiest_route_A": [[2.15, 1.26, 22.36], [6.65, 1.26, 22.34], [4.37, 5.17, 22.34], [8.89, 5.18, 22.28], [10.4, 6.06, 18.76], [7.42, 0.82, 18.83], [8.9, 3.42, 18.77], [4.37, 6.05, 18.83], [1.39, 0.82, 18.82], [2.88, 3.44, 18.83], [7.36, 6.06, 18.77], [4.41, 0.82, 18.83], [5.9, 3.44, 18.82], [8.89, 5.18, 19.73], [10.36, 7.77, 19.97], [7.42, 2.59, 19.98], [11.87, 5.18, 19.97], [13.38, 7.79, 20.06], [10.4, 2.57, 19.94], [5.91, 5.18, 19.98], [7.37, 7.78, 19.94], [4.42, 2.57, 20.03], [4.37, 2.55, 22.5], [11.16, 3.83, 22.22], [8.94, 2.5, 22.19], [6.61, 3.85, 22.22], [6.58, 6.55, 22.19], [13.4, 7.81, 22.52], [11.2, 6.52, 22.19], [8.84, 7.82, 22.22], [6.63, 6.48, 1.33], [11.13, 6.48, 1.37], [4.42, 2.57, 1.37], [8.91, 2.57, 1.34], [7.77, 4.53, 3.61], [3.26, 4.53, 3.61], [5.55, 0.59, 3.62], [1.03, 0.59, 3.62], [8.94, 2.57, 5.84], [4.39, 2.54, 5.84], [11.15, 6.48, 5.87], [6.62, 6.49, 5.87], [1.12, 0.58, 8.18], [5.5, 0.5, 8.18], [3.2, 4.54, 8.18], [7.79, 4.59, 8.15], [6.63, 6.51, 10.41], [11.14, 6.46, 10.4], [4.39, 2.53, 10.46], [8.91, 2.54, 10.39], [4.42, 2.58, 13.0], [5.87, 5.18, 12.75], [7.38, 7.84, 12.72], [7.4, 2.57, 12.75], [8.88, 5.19, 12.71], [10.37, 7.82, 12.79], [10.45, 2.55, 12.72], [11.92, 5.17, 12.77], [13.38, 7.8, 12.67], [5.93, 1.69, 13.97], [7.39, 4.31, 13.9], [8.87, 6.94, 13.9], [8.92, 1.69, 13.89], [10.41, 4.3, 13.88], [11.9, 6.93, 13.91], [2.89, 1.69, 13.96], [4.39, 4.33, 13.96], [5.87, 6.94, 13.9], [4.4, 0.8, 15.15], [5.92, 3.46, 15.16], [7.39, 6.06, 15.06], [7.42, 0.82, 15.12], [8.91, 3.44, 15.06], [10.39, 6.05, 15.08], [1.41, 0.83, 15.1], [2.86, 3.45, 15.15], [4.37, 6.05, 15.12], [10.4, 7.8, 16.36], [7.42, 2.55, 16.36], [8.89, 5.18, 16.32], [13.39, 7.8, 16.36], [10.41, 2.55, 16.36], [11.91, 5.2, 16.36], [7.35, 7.8, 16.36], [4.4, 2.57, 16.4], [5.88, 5.2, 16.36], [8.88, 6.95, 17.57], [5.9, 1.69, 17.66], [7.37, 4.3, 17.57], [11.88, 6.92, 17.61], [8.92, 1.7, 17.6], [10.42, 4.3, 17.57], [5.88, 6.93, 17.6], [2.9, 1.7, 17.64], [4.38, 4.3, 17.66], [8.88, 7.8, 1.35], [2.14, 1.25, 1.4], [13.41, 7.81, 1.41], [6.67, 1.26, 1.35], [6.66, 3.88, 1.3], [4.39, 5.18, 1.35], [11.16, 3.87, 1.35], [8.89, 5.18, 1.3], [10.02, 5.83, 3.63], [7.75, 7.13, 3.62], [5.51, 5.83, 3.64], [12.27, 7.14, 3.65], [7.79, 1.92, 3.63], [5.53, 3.22, 3.64], [3.29, 1.91, 3.66], [10.03, 3.21, 3.64], [11.17, 3.87, 5.91], [8.88, 5.17, 5.88], [6.64, 3.84, 5.98], [4.4, 5.12, 5.95], [13.39, 7.84, 5.93], [6.67, 1.28, 6.0], [8.88, 7.8, 5.9], [2.16, 1.25, 5.91], [3.37, 1.98, 8.14], [9.98, 3.15, 8.14], [6.72, 2.5, 8.55], [5.51, 5.75, 8.18], [12.24, 7.18, 8.1], [10.06, 5.8, 8.12], [7.73, 7.16, 8.16], [8.93, 7.73, 10.5], [13.34, 7.78, 10.17], [6.74, 1.14, 10.59], [6.66, 3.92, 10.54], [4.37, 5.18, 10.46], [11.15, 3.91, 10.48], [8.92, 5.18, 10.24], [2.1, 1.22, 10.52]]}, "run_times": ["search for forms and paths on the learned potential PET-MAD (134 atoms): 1,752 s on 16 vCPUs (AMD EPYC).", "r²SCAN relaxations of forms, paths and saddles in our DFT code, 19 runs (134 atoms): 19 to 148 s each on one H100.", "force constants on the learned potential PET-MAD, from which DFT's optimiser starts, 12 runs (134 atoms): 33 to 257 s each on 8 vCPUs (AMD EPYC, Intel Xeon).", "search for forms and paths on the learned potential PET-MAD, 17 runs (80 to 134 atoms): 2 to 483 s each on 8 vCPUs (AMD EPYC, Intel Xeon).", "r²SCAN single point, with a search for lower electronic states, in our DFT code, 11 runs (134 to 432 atoms): 37 to 56 s each on one H100.", "PBEsol stresses of the perfect crystal, for its lattice, in our DFT code (3 atoms): 22 s on 16 vCPUs (AMD EPYC).", "PBEsol single point, with a search for lower electronic states, in our DFT code, 4 runs (134 to 432 atoms): 22 to 33 s each on one H100.", "RPBE stresses of the perfect crystal, for its lattice, in our DFT code (3 atoms): 25 s on 16 vCPUs (AMD EPYC).", "RPBE single point, with a search for lower electronic states, in our DFT code, 4 runs (134 to 432 atoms): 24 to 39 s each on one H100.", "r²SCAN single point, with a search for lower electronic states, in our DFT code (135 atoms): 47 s on one H200.", "PBEsol single point, with a search for lower electronic states, in our DFT code (135 atoms): 23 s on one H200.", "RPBE single point, with a search for lower electronic states, in our DFT code (135 atoms): 27 s on one H200.", "r²SCAN relaxations of forms, paths and saddles in our DFT code, 7 runs (80 atoms): 173 to 656 s each on 8 vCPUs (AMD EPYC 9755).", "r²SCAN single point, with a search for lower electronic states, in our DFT code, 9 runs (80 to 81 atoms): 170 to 398 s each on 8 vCPUs (AMD EPYC, AMD EPYC 9755).", "PBEsol single point, with a search for lower electronic states, in our DFT code, 5 runs (80 to 81 atoms): 87 to 220 s each on 8 vCPUs (AMD EPYC, AMD EPYC 9755).", "RPBE single point, with a search for lower electronic states, in our DFT code, 5 runs (80 to 81 atoms): 106 to 223 s each on 8 vCPUs (AMD EPYC, AMD EPYC 9755).", "r²SCAN relaxation in our DFT code (80 atoms): 65 s on 8 vCPUs (Intel Xeon).", "r²SCAN relaxation in our DFT code (431 atoms): 15 s on one H100."]}